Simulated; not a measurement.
{"series": "Diffusion of Nb along the Σ5 (310)[001] symmetric tilt boundary of metals", "what_changes": "the host", "about": "These values are gathered from the members' own records, and the series may have further members that aren't given here. A pair of members is compared in the methods that have both. The methods disagree on it if two put it in opposite orders, each by more than any stated margin, and it's otherwise too close to tell if one is within that margin. Signs are counted likewise. A percentage is null where the mean size is within the margin. Agreement between methods doesn't show that they're right.", "quantities": [{"quantity": "activation energy in the easiest direction, in eV", "methods_and_checks": ["r²SCAN forms and saddles in the DFT code, from a learned potential's search, with the other methods as single points on those structures, scaled to their own lattices. They're at 0 K, with one defect in a small periodic cell. Each activation energy counts from the lowest state in its own cell, so a boundary that binds the mover can have a higher one than the crystal and still carry more. H, B, C, N and O were made to travel only as interstitials. This sort missed its lab check, of activation energies in metals. Differences between guests in one metal were off by 0.41 eV, or 148% of their measured size. Differences between metals' self-diffusion were off by 0.50 eV, or 54% of their measured size. Most guests' measurements are of the triple product, which includes segregation, and were compared with the route's top over the guest in the perfect crystal. The median of three of our higher-energy boundaries stood for a polycrystal. Each was taken in its easiest direction, though a real polycrystal needs the harder ones too."], "members": [{"member": "Cu (fcc)", "note": "For Nb in place of Cu, with one Cu vacancy, at the boundary: in this narrow cell it can travel through its periodic image, by a closed row of displaced atoms or by leaving a part of itself behind, which is no lone defect's route. Such forms, and the hops whose proposed paths do so, were set aside. For Nb as an interstitial, or on a site beside an interstitial Cu atom, at the boundary: in this narrow cell it can travel through its periodic image, by a closed row of displaced atoms or by leaving a part of itself behind, which is no lone defect's route. Such forms, and the hops whose proposed paths do so, were set aside. ", "r²SCAN": 1.95, "PBEsol": 1.96, "RPBE": 1.68}, {"member": "Mo (bcc)", "note": "For Nb as an interstitial, or on a site beside an interstitial Mo atom, at the boundary: its highest hop along [001] moves 5 atoms at once, by 9.0 Å in all, in a cell only 9.3 Å wide, so its barrier may depend on that width.", "r²SCAN": 2.9, "PBEsol": 2.75, "RPBE": 2.63}, {"member": "Rh (fcc)", "note": "For Nb as an interstitial, or on a site beside an interstitial Rh atom, at the boundary: its highest hop along [001] moves 6 atoms at once, by 10.1 Å in all, in a cell only 9.7 Å wide, so its barrier may depend on that width.", "r²SCAN": 1.64, "PBEsol": 1.69, "RPBE": 1.49}, {"member": "Ir (fcc)", "r²SCAN": 2.64, "PBEsol": 2.77, "RPBE": 2.42}], "agreement": {"margin": 0.05, "all methods": {"on_each_member's_sign": {"agree": 4, "disagree": 0}, "on_each_pair's_order": {"agree": 5, "disagree": 0, "too_close_to_tell": 1}}, "PBEsol against r²SCAN": {"on_each_member's_sign": {"agree": 4, "disagree": 0}, "on_each_pair's_order": {"agree": 5, "disagree": 0, "too_close_to_tell": 1}, "mean_difference": 0.01, "mean_absolute_difference_as_percent_of_the_mean_size": 3.7, "mean_absolute_difference_in_changes_between_members_as_percent_of_their_mean_size": 19.7}, "RPBE against r²SCAN": {"on_each_member's_sign": {"agree": 4, "disagree": 0}, "on_each_pair's_order": {"agree": 6, "disagree": 0}, "mean_difference": -0.228, "mean_absolute_difference_as_percent_of_the_mean_size": 10.0, "mean_absolute_difference_in_changes_between_members_as_percent_of_their_mean_size": 9.2}}}, {"quantity": "segregation energy of the lowest state, in eV (negative where it's bound)", "methods_and_checks": ["r²SCAN forms and saddles in the DFT code, from a learned potential's search, with the other methods as single points on those structures, scaled to their own lattices. They're at 0 K, with one defect in a small periodic cell. Each activation energy counts from the lowest state in its own cell, so a boundary that binds the mover can have a higher one than the crystal and still carry more. H, B, C, N and O were made to travel only as interstitials. This sort missed its lab check, of activation energies in metals. Differences between guests in one metal were off by 0.41 eV, or 148% of their measured size. Differences between metals' self-diffusion were off by 0.50 eV, or 54% of their measured size. Most guests' measurements are of the triple product, which includes segregation, and were compared with the route's top over the guest in the perfect crystal. The median of three of our higher-energy boundaries stood for a polycrystal. Each was taken in its easiest direction, though a real polycrystal needs the harder ones too."], "members": [{"member": "Cu (fcc)", "note": "For Nb in place of Cu, with one Cu vacancy, at the boundary: in this narrow cell it can travel through its periodic image, by a closed row of displaced atoms or by leaving a part of itself behind, which is no lone defect's route. Such forms, and the hops whose proposed paths do so, were set aside. For Nb as an interstitial, or on a site beside an interstitial Cu atom, at the boundary: in this narrow cell it can travel through its periodic image, by a closed row of displaced atoms or by leaving a part of itself behind, which is no lone defect's route. Such forms, and the hops whose proposed paths do so, were set aside. ", "r²SCAN": -1.22, "PBEsol": -1.2, "RPBE": -0.93}, {"member": "Mo (bcc)", "note": "For Nb as an interstitial, or on a site beside an interstitial Mo atom, at the boundary: its highest hop along [001] moves 5 atoms at once, by 9.0 Å in all, in a cell only 9.3 Å wide, so its barrier may depend on that width.", "r²SCAN": -0.08, "PBEsol": -0.08, "RPBE": -0.07}, {"member": "Rh (fcc)", "note": "For Nb as an interstitial, or on a site beside an interstitial Rh atom, at the boundary: its highest hop along [001] moves 6 atoms at once, by 10.1 Å in all, in a cell only 9.7 Å wide, so its barrier may depend on that width.", "r²SCAN": -0.22, "PBEsol": -0.22, "RPBE": -0.2}, {"member": "Ir (fcc)", "r²SCAN": -0.3, "PBEsol": -0.38, "RPBE": -0.27}], "agreement": {"margin": 0.05, "all methods": {"on_each_member's_sign": {"agree": 4, "disagree": 0}, "on_each_pair's_order": {"agree": 6, "disagree": 0}}, "PBEsol against r²SCAN": {"on_each_member's_sign": {"agree": 4, "disagree": 0}, "on_each_pair's_order": {"agree": 6, "disagree": 0}, "mean_difference": -0.015, "mean_absolute_difference_as_percent_of_the_mean_size": 5.5, "mean_absolute_difference_in_changes_between_members_as_percent_of_their_mean_size": 8.6}, "RPBE against r²SCAN": {"on_each_member's_sign": {"agree": 4, "disagree": 0}, "on_each_pair's_order": {"agree": 6, "disagree": 0}, "mean_difference": 0.0875, "mean_absolute_difference_as_percent_of_the_mean_size": 19.2, "mean_absolute_difference_in_changes_between_members_as_percent_of_their_mean_size": 24.3}}}, {"quantity": "activation energy in the easiest direction less the perfect crystal's, in eV", "methods_and_checks": ["r²SCAN forms and saddles in the DFT code, from a learned potential's search, with the other methods as single points on those structures, scaled to their own lattices. They're at 0 K, with one defect in a small periodic cell. Each activation energy counts from the lowest state in its own cell, so a boundary that binds the mover can have a higher one than the crystal and still carry more. H, B, C, N and O were made to travel only as interstitials. This sort missed its lab check, of activation energies in metals. Differences between guests in one metal were off by 0.41 eV, or 148% of their measured size. Differences between metals' self-diffusion were off by 0.50 eV, or 54% of their measured size. Most guests' measurements are of the triple product, which includes segregation, and were compared with the route's top over the guest in the perfect crystal. The median of three of our higher-energy boundaries stood for a polycrystal. Each was taken in its easiest direction, though a real polycrystal needs the harder ones too."], "members": [{"member": "Cu (fcc)", "note": "For Nb in place of Cu, with one Cu vacancy, at the boundary: in this narrow cell it can travel through its periodic image, by a closed row of displaced atoms or by leaving a part of itself behind, which is no lone defect's route. Such forms, and the hops whose proposed paths do so, were set aside. For Nb as an interstitial, or on a site beside an interstitial Cu atom, at the boundary: in this narrow cell it can travel through its periodic image, by a closed row of displaced atoms or by leaving a part of itself behind, which is no lone defect's route. Such forms, and the hops whose proposed paths do so, were set aside. ", "r²SCAN": 0.17, "PBEsol": 0.06, "RPBE": 0.09}, {"member": "Mo (bcc)", "note": "For Nb as an interstitial, or on a site beside an interstitial Mo atom, at the boundary: its highest hop along [001] moves 5 atoms at once, by 9.0 Å in all, in a cell only 9.3 Å wide, so its barrier may depend on that width.", "r²SCAN": -1.54, "PBEsol": -1.51, "RPBE": -1.35}, {"member": "Rh (fcc)", "note": "For Nb as an interstitial, or on a site beside an interstitial Rh atom, at the boundary: its highest hop along [001] moves 6 atoms at once, by 10.1 Å in all, in a cell only 9.7 Å wide, so its barrier may depend on that width.", "r²SCAN": -2.04, "PBEsol": -2.34, "RPBE": -1.94}, {"member": "Ir (fcc)", "r²SCAN": -1.72, "PBEsol": -1.95, "RPBE": -1.68}], "agreement": {"margin": 0.05, "all methods": {"on_each_member's_sign": {"agree": 4, "disagree": 0}, "on_each_pair's_order": {"agree": 6, "disagree": 0}}, "PBEsol against r²SCAN": {"on_each_member's_sign": {"agree": 4, "disagree": 0}, "on_each_pair's_order": {"agree": 6, "disagree": 0}, "mean_difference": -0.152, "mean_absolute_difference_as_percent_of_the_mean_size": 12.2, "mean_absolute_difference_in_changes_between_members_as_percent_of_their_mean_size": 16.3}, "RPBE against r²SCAN": {"on_each_member's_sign": {"agree": 4, "disagree": 0}, "on_each_pair's_order": {"agree": 6, "disagree": 0}, "mean_difference": 0.0625, "mean_absolute_difference_as_percent_of_the_mean_size": 7.5, "mean_absolute_difference_in_changes_between_members_as_percent_of_their_mean_size": 12.8}}}, {"quantity": "activation energy of that mover's dilute flux in the easiest direction less the perfect crystal's, in eV (with the segregation energy counted)", "methods_and_checks": ["r²SCAN forms and saddles in the DFT code, from a learned potential's search, with the other methods as single points on those structures, scaled to their own lattices. They're at 0 K, with one defect in a small periodic cell. Each activation energy counts from the lowest state in its own cell, so a boundary that binds the mover can have a higher one than the crystal and still carry more. H, B, C, N and O were made to travel only as interstitials. This sort missed its lab check, of activation energies in metals. Differences between guests in one metal were off by 0.41 eV, or 148% of their measured size. Differences between metals' self-diffusion were off by 0.50 eV, or 54% of their measured size. Most guests' measurements are of the triple product, which includes segregation, and were compared with the route's top over the guest in the perfect crystal. The median of three of our higher-energy boundaries stood for a polycrystal. Each was taken in its easiest direction, though a real polycrystal needs the harder ones too."], "members": [{"member": "Cu (fcc)", "note": "For Nb in place of Cu, with one Cu vacancy, at the boundary: in this narrow cell it can travel through its periodic image, by a closed row of displaced atoms or by leaving a part of itself behind, which is no lone defect's route. Such forms, and the hops whose proposed paths do so, were set aside. For Nb as an interstitial, or on a site beside an interstitial Cu atom, at the boundary: in this narrow cell it can travel through its periodic image, by a closed row of displaced atoms or by leaving a part of itself behind, which is no lone defect's route. Such forms, and the hops whose proposed paths do so, were set aside. ", "r²SCAN": -1.05, "PBEsol": -1.14, "RPBE": -0.84}, {"member": "Mo (bcc)", "note": "For Nb as an interstitial, or on a site beside an interstitial Mo atom, at the boundary: its highest hop along [001] moves 5 atoms at once, by 9.0 Å in all, in a cell only 9.3 Å wide, so its barrier may depend on that width.", "r²SCAN": -1.63, "PBEsol": -1.59, "RPBE": -1.42}, {"member": "Rh (fcc)", "note": "For Nb as an interstitial, or on a site beside an interstitial Rh atom, at the boundary: its highest hop along [001] moves 6 atoms at once, by 10.1 Å in all, in a cell only 9.7 Å wide, so its barrier may depend on that width.", "r²SCAN": -2.26, "PBEsol": -2.56, "RPBE": -2.14}, {"member": "Ir (fcc)", "r²SCAN": -2.01, "PBEsol": -2.33, "RPBE": -1.95}], "agreement": {"margin": 0.05, "all methods": {"on_each_member's_sign": {"agree": 4, "disagree": 0}, "on_each_pair's_order": {"agree": 6, "disagree": 0}}, "PBEsol against r²SCAN": {"on_each_member's_sign": {"agree": 4, "disagree": 0}, "on_each_pair's_order": {"agree": 6, "disagree": 0}, "mean_difference": -0.168, "mean_absolute_difference_as_percent_of_the_mean_size": 10.8, "mean_absolute_difference_in_changes_between_members_as_percent_of_their_mean_size": 32.2}, "RPBE against r²SCAN": {"on_each_member's_sign": {"agree": 4, "disagree": 0}, "on_each_pair's_order": {"agree": 6, "disagree": 0}, "mean_difference": 0.15, "mean_absolute_difference_as_percent_of_the_mean_size": 8.6, "mean_absolute_difference_in_changes_between_members_as_percent_of_their_mean_size": 13.5}}}]}